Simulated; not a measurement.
{"material": "P6₃/mmc InGaO₃(10-12) on P-4m2 InGaSb₂(100) [zincblende (110)]", "family": "junctions of semiconductors and insulators", "design": {"substrate": "InGaSb2", "film": "InGaO3", "fit": 1}, "method": "One abrupt interface between two stoichiometric slabs in vacuum, at 0 K, with the film strained to the substrate. Indices are on the axes of each space group's standard setting. Each crystal was relaxed beforehand in r²SCAN+rVV10 in VASP. The learned potential PET-MAD ranked its faces and endings, and with D3 chose the arrangement, and but for magnetic metals and some other magnets set the film's thinning and inner displacements and each slab's far face, which DFT holds as they are. r²SCAN+rVV10 in our DFT code (PAW, 480 eV, dipole correction) relaxed up to 6 Å on each side of the interface, and the same atoms of each slab alone, for up to three pairs of endings. The values are those of the pair with the highest work of separation less the cost of its two cuts, which is the potential's less what the bare slabs gain in DFT. Band edges are those of the unstrained bulk crystals in HSE06, plus any spin–orbit shift from r²SCAN in VASP, lined up by the atoms' potentials in each slab's middle, and followed to the interface along any field there.", "check_against_measurements": {"summary": "The valence offsets were compared with published measurements on 103 pairs, whatever face was measured, and the conduction offsets on 40, many of them derived from measured gaps. They were 0.91 and 0.93 eV off (root mean square). Half of the valence offsets were within 0.38 eV, but 19 missed by over 1 eV, and the worst by 3.9 eV. Sorted afterwards, those with a face that is said to be made neutral by a partly filled plane, or with a warning of a field, did no better than predicting no change, and those with a gap of over 6 eV were about 1.2 eV off. The work and the dipole are unchecked. About a fifth of the library was added after this comparison: most of its magnets, ordered alloys and semimetals, every crystal of over 24 atoms, and those with Pr, Nd or a noble gas.", "properties": {"valence offset": {"bar": "missed, with a mean error in a change of 0.92 eV, against a bar of 0.35 and 1.76 for predicting no change", "least_change_taken_as_resolved": "0.95 eV"}, "conduction offset": {"bar": "missed, with a mean error in a change of 0.70 eV, against a bar of 0.35 and 1.42 for predicting no change", "least_change_taken_as_resolved": "0.95 eV"}}}, "warnings": ["Under this face, InGaSb₂'s ordered cell has planes with unlike shares of In and Ga, where a random alloy's are alike. So its bare levels and the values belong to this ordering and ending, and needn't be the alloy's.", "InGaSb₂ is a small ordered cell, which stands for a crystal whose mixed atoms are usually disordered. Its gap and band edges may differ from a random one's by a few tenths of an eV.", "Nothing tests how far the two crystals would react in time, or whether this interface could be grown. Other faces, endings or oxygen contents can give very different values."], "caution": "Some of these results are doubtful; see the notes after them.", "substrate": {"formula": "InGaSb2", "space_group": "P-4m2", "lattice_lengths_A": [4.445, 4.445, 6.388], "face": "(100)", "cells_in_the_ending": 1, "outer_planes_before_relaxing": "GaSb, InSb at 2.2 Å", "on_the_relaxed_bare_face": "each element's outermost atom lies at a depth of 0.0 Å for Sb, 0.9 Å for Ga and 2.4 Å for In", "hse06_gap_eV": 0.11, "r2scan_rvv10_gap_without_spin_orbit_coupling_eV": 0.06, "spin_orbit_coupling_included": true, "bare_ionisation_energy_eV": 4.59, "bare_electron_affinity_eV": 4.48}, "film": {"formula": "InGaO3", "space_group": "P6_3/mmc", "lattice_lengths_A": [3.322, 3.322, 12.027], "face": "(10-12)", "cells_in_the_ending": 1, "outer_planes_before_relaxing": "O₂, GaO at 0.9 Å, In₂ at 1.3 Å, GaO at 1.7 Å (the cut goes through a plane of O₄, and leaves it partly filled, with O₂)", "on_the_relaxed_bare_face": "each element's outermost atom lies at a depth of 0.0 Å for O, 1.0 Å for Ga and 1.2 Å for In", "note": "The lattice lengths are the unstrained crystal's, and the bare levels the strained film's.", "hse06_gap_eV": 3.3, "r2scan_rvv10_gap_without_spin_orbit_coupling_eV": 2.19, "spin_orbit_coupling_included": true, "bare_ionisation_energy_eV": 9.26, "bare_electron_affinity_eV": 5.97}, "fit": "2 cells of InGaO₃(10-12) on 3 of InGaSb₂(100), with [1-210] along [001], in 85.2 Å² and 200 atoms; the film is strained by +0.0% and −3.8% in the plane and +1.9% along its normal", "values": {"valence_offset_eV": -3.56, "conduction_offset_eV": -0.38, "work_of_separation_J_per_m2": 0.9, "shortest_distance_across_A": 1.89, "interface_dipole_eV": 1.11, "alignment": "a broken gap (type III), with the lower conduction edge in InGaO₃ and the higher valence edge in InGaSb₂"}, "standard_errors": {"valence_offset_eV": 0.2, "conduction_offset_eV": 0.2, "interface_dipole_eV": 0.2}, "definitions": {"valence_offset_eV": "The film's valence edge less the substrate's.", "conduction_offset_eV": "The film's conduction edge less the substrate's.", "work_of_separation_J_per_m2": "The energy to part the interface into two relaxed slabs, with the film still strained.", "shortest_distance_across_A": "The shortest distance between an atom of the substrate and one of the film.", "interface_dipole_eV": "How far joining raises the film's levels against the substrate's, from where a common vacuum level puts them.", "standard_errors": "Rough allowances for tied endings, a field in a slab, charge in r²SCAN's bands or a semimetal's gap on the k-mesh. They aren't statistical, and leave out the method's own error."}, "search": ["the learned potential PET-MAD, with D3's dispersion, relaxed 32 placings of 2 pairs of endings, and has a work of separation of 1.11 J/m² for this one", "InGaSb₂ ends, before relaxing and in one cell of its face, in GaSb, InSb at 2.2 Å", "InGaO₃ ends, before relaxing and in one cell of its face, in O₂, GaO at 0.9 Å, In₂ at 1.3 Å, GaO at 1.7 Å (the cut goes through a plane of O₄, and leaves it partly filled, with O₂)", "InGaSb₂'s indices are on its ordered cell's axes, and its (100) is the (110) face of its parent zincblende"], "other_endings": ["in the same DFT with InGaSb₂ ending in InSb, GaSb at 2.2 Å, which ranks 0.05 J/m² behind: valence offset −3.65 eV, conduction offset −0.47 eV, dipole +1.17 eV and work of separation 0.86 J/m², with a bare ionisation energy of 4.44 eV for InGaSb₂ and O–Sb nearest across (its joined cell's furthest atom, of O, moved 1.17 Å; less sure, for a field in a slab, charge in r²SCAN's own bands and states deep in a bare slab's gap)"], "bonding": "shortest distance across 1.89 Å (O–Ga, the film's atom first); contacts within 1.17 times their covalent radii and 0.7 Å of both atoms' shortest: O–Ga 3.5 per nm² at 1.89–2.11 Å, O–Sb 1.2 per nm² at 2.08 Å, In–Sb 1.2 per nm² at 2.86 Å, Ga–Sb 1.2 per nm² at 2.92 Å", "structure": {"cell_A": [[0.0, 6.388, 0.0], [-13.334, 0.0, 0.0], [0.0, 0.0, 53.76]], "symbols": "In Sb Ga Sb In Sb Ga Sb In Sb Ga Sb In Sb Ga Sb In Sb Ga Sb In Sb Ga Sb In Sb Ga Sb In Sb Ga Sb In Sb Ga Sb In Sb Ga Sb In Sb Ga Sb In Sb Ga Sb In Sb Ga Sb In Sb Ga Sb In Sb Ga Sb O O Ga O In In O Ga O O O O Ga O In In O Ga O O O O Ga O In In O Ga O O O O Ga O In In O Ga O O O O Ga O In In O Ga O O O O Ga O In In O Ga O O O O Ga O In In O Ga O O O O Ga O In In O Ga O O O O Ga O In In O Ga O O O O Ga O In In O Ga O O O O Ga O In In O Ga O O O O Ga O In In O Ga O O O O Ga O In In O Ga O O O O Ga O In In O Ga O O", "substrate_atoms": 60, "positions_from_the_learned_potential_A": [[-8.9, 5.94, 7.59], [-6.67, 4.46, 6.84], [-6.66, 3.25, 9.22], [-8.89, 1.75, 9.28], [-8.89, 0.0, 11.5], [-6.67, 4.68, 11.5], [-6.67, 3.19, 13.72], [-8.89, 1.71, 13.72], [-8.89, 0.0, 15.95], [-6.67, 4.68, 15.95], [-6.67, 3.19, 18.17], [-8.89, 1.71, 18.17], [-8.89, 0.0, 20.39], [-6.67, 4.68, 20.39], [-6.64, 3.28, 22.67], [-8.83, 1.71, 22.61], [-8.82, 6.32, 24.78], [-6.61, 4.64, 25.01], [-6.59, 2.71, 26.97], [-8.96, 1.58, 26.98], [-4.45, 5.94, 7.59], [-2.23, 4.46, 6.84], [-2.22, 3.25, 9.22], [-4.44, 1.75, 9.28], [-4.44, 0.0, 11.5], [-2.22, 4.68, 11.5], [-2.22, 3.19, 13.72], [-4.44, 1.71, 13.72], [-4.44, 0.0, 15.95], [-2.22, 4.68, 15.95], [-2.22, 3.19, 18.17], [-4.44, 1.71, 18.17], [-4.44, 0.0, 20.39], [-2.22, 4.68, 20.39], [-2.29, 3.16, 22.57], [-4.5, 1.69, 22.67], [-4.53, 0.13, 25.03], [-2.37, 4.78, 24.66], [-2.22, 3.31, 26.78], [-4.21, 1.68, 27.46], [-0.01, 5.94, 7.59], [-11.12, 4.46, 6.84], [-11.11, 3.25, 9.22], [-13.33, 1.75, 9.28], [0.0, 0.0, 11.5], [-11.11, 4.68, 11.5], [-11.11, 3.19, 13.72], [0.0, 1.71, 13.72], [0.0, 0.0, 15.95], [-11.11, 4.68, 15.95], [-11.11, 3.19, 18.17], [0.0, 1.71, 18.17], [0.0, 0.0, 20.39], [-11.11, 4.68, 20.39], [-11.08, 3.12, 22.54], [-0.02, 1.73, 22.6], [-0.03, 6.22, 24.65], [-11.07, 4.69, 24.66], [-11.2, 3.12, 26.74], [-0.16, 1.67, 26.71], [-8.6, 4.09, 46.92], [-12.57, 4.08, 46.74], [-12.84, 2.48, 46.0], [-4.03, 2.48, 46.14], [-9.05, 2.5, 45.82], [-2.77, 4.08, 45.47], [-1.32, 2.48, 45.3], [-5.49, 2.49, 44.99], [-7.21, 2.49, 44.41], [-11.87, 2.48, 44.34], [-4.92, 4.08, 44.17], [-9.59, 4.08, 44.28], [-11.34, 4.08, 43.48], [-2.51, 4.08, 43.31], [-7.9, 4.08, 43.0], [-1.1, 2.48, 42.99], [-13.1, 4.08, 42.55], [-4.26, 4.08, 42.4], [-6.06, 4.08, 41.72], [-10.54, 4.08, 41.71], [-3.86, 2.49, 41.55], [-8.33, 5.68, 41.63], [-10.11, 5.68, 40.79], [-1.27, 2.48, 40.77], [-6.56, 2.48, 40.33], [-13.23, 4.09, 40.34], [-11.86, 5.7, 39.91], [-3.02, 2.49, 39.87], [-4.79, 2.5, 39.05], [-9.3, 2.49, 39.06], [-2.59, 4.08, 38.96], [-7.09, 4.07, 38.96], [-8.87, 4.08, 38.14], [-0.03, 4.07, 38.13], [-5.32, 4.08, 37.68], [-11.99, 2.49, 37.69], [-10.62, 4.1, 37.26], [-1.78, 4.08, 37.23], [-3.55, 4.09, 36.4], [-8.06, 4.08, 36.41], [-1.34, 2.49, 36.31], [-5.85, 5.67, 36.32], [-7.63, 5.68, 35.5], [-12.12, 2.48, 35.48], [-4.08, 2.48, 35.04], [-10.75, 4.09, 35.05], [-9.38, 5.7, 34.62], [-0.53, 2.49, 34.58], [-2.3, 2.49, 33.7], [-6.84, 2.48, 33.76], [-0.08, 4.08, 33.67], [-4.57, 4.08, 33.64], [-6.33, 4.08, 32.92], [-10.83, 4.08, 32.76], [-2.82, 4.1, 32.37], [-9.38, 2.48, 32.47], [-8.06, 4.11, 32.06], [-12.58, 4.1, 31.98], [-1.04, 4.17, 31.17], [-5.6, 4.05, 31.12], [-12.37, 2.49, 30.95], [-3.36, 5.69, 30.78], [-5.16, 5.73, 30.32], [-9.43, 2.58, 30.26], [-1.32, 2.52, 29.88], [-7.88, 4.14, 29.96], [-6.66, 5.72, 29.24], [-11.12, 2.41, 29.55], [-11.4, 3.97, 28.54], [-1.67, 4.05, 28.46], [-8.6, 0.9, 46.92], [-12.57, 0.89, 46.74], [-12.84, 5.68, 46.0], [-4.03, 5.68, 46.14], [-9.05, 5.69, 45.82], [-2.77, 0.89, 45.47], [-1.32, 5.68, 45.3], [-5.49, 5.68, 44.99], [-7.21, 5.68, 44.41], [-11.87, 5.68, 44.34], [-4.92, 0.89, 44.17], [-9.59, 0.89, 44.28], [-11.34, 0.89, 43.48], [-2.51, 0.89, 43.31], [-7.9, 0.89, 43.0], [-1.1, 5.68, 42.99], [-13.1, 0.89, 42.55], [-4.26, 0.89, 42.4], [-6.06, 0.89, 41.72], [-10.54, 0.89, 41.71], [-3.86, 5.68, 41.55], [-8.33, 2.49, 41.63], [-10.11, 2.49, 40.79], [-1.27, 5.67, 40.77], [-6.56, 5.68, 40.33], [-13.23, 0.89, 40.34], [-11.86, 2.5, 39.91], [-3.02, 5.68, 39.87], [-4.79, 5.69, 39.05], [-9.3, 5.68, 39.06], [-2.59, 0.89, 38.96], [-7.09, 0.88, 38.96], [-8.87, 0.89, 38.14], [-0.03, 0.88, 38.13], [-5.32, 0.89, 37.68], [-11.99, 5.68, 37.69], [-10.62, 0.9, 37.26], [-1.78, 0.89, 37.23], [-3.55, 0.9, 36.4], [-8.06, 0.89, 36.41], [-1.34, 5.68, 36.31], [-5.85, 2.47, 36.32], [-7.63, 2.49, 35.5], [-12.12, 5.67, 35.48], [-4.08, 5.68, 35.04], [-10.75, 0.89, 35.05], [-9.38, 2.5, 34.62], [-0.53, 5.68, 34.58], [-2.31, 5.69, 33.69], [-6.81, 5.7, 33.77], [-0.06, 0.89, 33.67], [-4.6, 0.89, 33.65], [-6.37, 0.9, 32.87], [-10.84, 0.9, 32.73], [-2.87, 0.9, 32.37], [-9.43, 5.7, 32.44], [-8.06, 0.87, 31.87], [-12.61, 0.85, 31.95], [-1.08, 0.83, 31.19], [-5.53, 0.98, 31.15], [-12.25, 5.64, 30.92], [-3.27, 2.53, 30.9], [-5.01, 2.47, 30.12], [-9.42, 5.6, 30.12], [-1.42, 5.71, 29.7], [-8.08, 0.91, 29.61], [-6.72, 2.63, 29.12], [-11.12, 5.61, 29.4], [-11.45, 0.84, 28.71], [-0.92, 0.98, 28.49]], "relaxed_positions_A": [[-8.9, 5.94, 7.59], [-6.67, 4.46, 6.84], [-6.66, 3.25, 9.22], [-8.89, 1.75, 9.28], [-8.89, 0.0, 11.5], [-6.67, 4.68, 11.5], [-6.67, 3.19, 13.72], [-8.89, 1.71, 13.72], [-8.89, 0.0, 15.95], [-6.67, 4.68, 15.95], [-6.67, 3.19, 18.17], [-8.89, 1.71, 18.17], [-8.89, 0.0, 20.39], [-6.67, 4.68, 20.39], [-6.63, 3.28, 22.68], [-8.82, 1.7, 22.61], [-8.8, 6.3, 24.77], [-6.58, 4.63, 25.03], [-6.55, 2.71, 27.01], [-8.94, 1.61, 26.97], [-4.45, 5.94, 7.59], [-2.23, 4.46, 6.84], [-2.22, 3.25, 9.22], [-4.44, 1.75, 9.28], [-4.44, 0.0, 11.5], [-2.22, 4.68, 11.5], [-2.22, 3.19, 13.72], [-4.44, 1.71, 13.72], [-4.44, 0.0, 15.95], [-2.22, 4.68, 15.95], [-2.22, 3.19, 18.17], [-4.44, 1.71, 18.17], [-4.44, 0.0, 20.39], [-2.22, 4.68, 20.39], [-2.28, 3.14, 22.55], [-4.49, 1.68, 22.66], [-4.48, 0.12, 25.02], [-2.35, 4.73, 24.67], [-2.24, 3.28, 26.82], [-4.2, 1.59, 27.49], [-0.01, 5.94, 7.59], [-11.12, 4.46, 6.84], [-11.11, 3.25, 9.22], [-13.33, 1.75, 9.28], [0.0, 0.0, 11.5], [-11.11, 4.68, 11.5], [-11.11, 3.19, 13.72], [0.0, 1.71, 13.72], [0.0, 0.0, 15.95], [-11.11, 4.68, 15.95], [-11.11, 3.19, 18.17], [0.0, 1.71, 18.17], [0.0, 0.0, 20.39], [-11.11, 4.68, 20.39], [-11.08, 3.11, 22.54], [-0.02, 1.71, 22.61], [-0.03, 6.21, 24.68], [-11.07, 4.69, 24.66], [-11.18, 3.14, 26.75], [-0.13, 1.7, 26.71], [-8.59, 4.11, 46.93], [-12.57, 4.09, 46.76], [-12.83, 2.5, 46.02], [-4.03, 2.5, 46.15], [-9.05, 2.51, 45.83], [-2.76, 4.1, 45.48], [-1.32, 2.5, 45.31], [-5.48, 2.5, 45.0], [-7.2, 2.5, 44.42], [-11.87, 2.5, 44.36], [-4.92, 4.1, 44.18], [-9.58, 4.1, 44.3], [-11.33, 4.1, 43.49], [-2.5, 4.09, 43.32], [-7.89, 4.1, 43.02], [-1.1, 2.5, 43.0], [-13.09, 4.09, 42.56], [-4.25, 4.1, 42.41], [-6.06, 4.1, 41.73], [-10.53, 4.1, 41.73], [-3.85, 2.5, 41.56], [-8.32, 5.69, 41.65], [-10.1, 5.69, 40.8], [-1.27, 2.49, 40.78], [-6.56, 2.5, 40.34], [-13.23, 4.1, 40.35], [-11.85, 5.71, 39.92], [-3.01, 2.5, 39.89], [-4.79, 2.51, 39.06], [-9.29, 2.5, 39.07], [-2.58, 4.1, 38.97], [-7.09, 4.08, 38.98], [-8.86, 4.1, 38.15], [-0.03, 4.09, 38.14], [-5.31, 4.09, 37.7], [-11.99, 2.5, 37.7], [-10.61, 4.11, 37.27], [-1.77, 4.1, 37.24], [-3.54, 4.11, 36.42], [-8.05, 4.1, 36.43], [-1.34, 2.5, 36.33], [-5.84, 5.68, 36.33], [-7.62, 5.69, 35.51], [-12.12, 2.49, 35.49], [-4.07, 2.5, 35.05], [-10.74, 4.1, 35.06], [-9.37, 5.71, 34.63], [-0.53, 2.5, 34.6], [-2.3, 2.51, 33.74], [-6.83, 2.5, 33.78], [-0.07, 4.1, 33.69], [-4.58, 4.1, 33.66], [-6.34, 4.1, 32.92], [-10.84, 4.08, 32.79], [-2.82, 4.12, 32.38], [-9.39, 2.49, 32.47], [-8.07, 4.12, 32.06], [-12.59, 4.11, 31.98], [-1.04, 4.19, 31.18], [-5.61, 4.09, 31.14], [-12.35, 2.5, 30.97], [-3.37, 5.71, 30.83], [-5.16, 5.75, 30.29], [-9.45, 2.58, 30.26], [-1.33, 2.52, 29.89], [-7.9, 4.15, 29.95], [-6.67, 5.74, 29.23], [-11.13, 2.41, 29.55], [-11.4, 3.98, 28.53], [-1.73, 4.05, 28.47], [-8.59, 0.91, 46.93], [-12.57, 0.9, 46.76], [-12.83, 5.69, 46.02], [-4.03, 5.69, 46.15], [-9.05, 5.7, 45.83], [-2.76, 0.9, 45.48], [-1.32, 5.69, 45.31], [-5.48, 5.69, 45.0], [-7.2, 5.7, 44.42], [-11.87, 5.69, 44.36], [-4.92, 0.9, 44.18], [-9.58, 0.9, 44.3], [-11.33, 0.9, 43.49], [-2.5, 0.9, 43.32], [-7.89, 0.9, 43.02], [-1.1, 5.69, 43.0], [-13.09, 0.9, 42.56], [-4.25, 0.9, 42.41], [-6.06, 0.9, 41.73], [-10.53, 0.9, 41.73], [-3.85, 5.69, 41.56], [-8.32, 2.5, 41.65], [-10.1, 2.5, 40.8], [-1.27, 5.69, 40.78], [-6.56, 5.69, 40.34], [-13.23, 0.91, 40.35], [-11.85, 2.52, 39.92], [-3.01, 5.69, 39.89], [-4.79, 5.7, 39.06], [-9.29, 5.69, 39.07], [-2.58, 0.9, 38.97], [-7.09, 0.89, 38.98], [-8.86, 0.9, 38.15], [-0.03, 0.89, 38.14], [-5.31, 0.9, 37.7], [-11.99, 5.7, 37.7], [-10.61, 0.92, 37.27], [-1.77, 0.9, 37.24], [-3.54, 0.91, 36.42], [-8.05, 0.9, 36.43], [-1.34, 5.69, 36.33], [-5.84, 2.49, 36.33], [-7.62, 2.5, 35.51], [-12.12, 5.69, 35.49], [-4.07, 5.69, 35.05], [-10.74, 0.91, 35.06], [-9.37, 2.52, 34.63], [-0.53, 5.69, 34.6], [-2.31, 5.71, 33.74], [-6.8, 5.72, 33.79], [-0.05, 0.9, 33.7], [-4.6, 0.9, 33.67], [-6.37, 0.92, 32.87], [-10.85, 0.92, 32.77], [-2.87, 0.91, 32.38], [-9.46, 5.71, 32.42], [-8.07, 0.88, 31.89], [-12.62, 0.86, 31.96], [-1.08, 0.84, 31.22], [-5.55, 1.0, 31.16], [-12.2, 5.66, 30.96], [-3.28, 2.54, 30.94], [-5.01, 2.51, 30.14], [-9.44, 5.62, 30.13], [-1.47, 5.72, 29.69], [-8.08, 0.92, 29.61], [-6.71, 2.66, 29.11], [-11.15, 5.63, 29.39], [-11.45, 0.86, 28.68], [-0.94, 0.99, 28.49]], "largest_force_eV_per_A": 0.033}, "notes_on_the_results": {"warnings": ["r²SCAN inverts InGaSb₂'s bands, at least with spin–orbit coupling, so its shifts are those of its p and s levels at Γ, which were told apart once beforehand. Its edges are less sure for that.", "The slab of InGaO₃ carries a field, by which its levels are put 0.39 eV lower at the interface than in its middle. The values are less sure for that.", "Alone, the slab of InGaO₃ has states deep in its gap, as a face that isn't fully reconstructed does. Its bare levels, the dipole and the work may therefore be far from a real surface's, and so may the line-up where the crystals hardly bond.", "In r²SCAN's narrower gaps the two crystals' bands overlap, so charge that passes between them may make the offsets too small."]}, "run_times": ["structure search with the learned potential PET-MAD and D3 (200 atoms): 615 s on 16 vCPUs (AMD EPYC).", "r²SCAN+rVV10 potentials and edges of a bulk crystal in our DFT code, 2 runs (4 to 10 atoms): 4 to 6 s each on 16 vCPUs (AMD EPYC).", "HSE06 band edges of a bulk crystal in our DFT code, 2 runs (4 to 10 atoms): 6 to 8 s each on 16 vCPUs (AMD EPYC).", "r²SCAN+rVV10 relaxation of a slab in our DFT code, 5 runs (60 to 200 atoms): 153 to 1,509 s each on 16 vCPUs (Intel Xeon).", "r²SCAN+rVV10 single point of a slab in our DFT code, 5 runs (60 to 200 atoms): 56 to 696 s each on 16 vCPUs (Intel Xeon)."]}